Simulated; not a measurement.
{"material": "Fm-3m Ir(111) on Pnma Sr₂Ge(010)", "family": "metals on semiconductors and insulators", "design": {"substrate": "Sr2Ge", "film": "Ir", "fit": 1}, "method": "One abrupt interface between two stoichiometric slabs in vacuum, at 0 K, with the film strained to the substrate. Indices are on the axes of each space group's standard setting. Each crystal was relaxed beforehand in r²SCAN+rVV10 in VASP. The learned potential PET-MAD ranked its faces and endings, and with D3 chose the arrangement, and but for magnetic metals and some other magnets set the film's thinning and inner displacements and each slab's far face, which DFT holds as they are. r²SCAN+rVV10 in our DFT code (PAW, 480 eV, dipole correction) relaxed up to 6 Å on each side of the interface, and the same atoms of each slab alone, for up to three pairs of endings. The values are those of the pair with the highest work of separation less the cost of its two cuts, which is the potential's less what the bare slabs gain in DFT. Band edges are those of the unstrained bulk crystals in HSE06, plus any spin–orbit shift from r²SCAN in VASP, lined up by the atoms' potentials in each slab's middle, and followed to the interface along any field there.", "check_against_measurements": {"summary": "The barriers were compared with published measurements on 249 pairs, whatever face was measured and with a pair's two barriers related by its measured gap, and were 0.45 eV off for electrons and 0.53 for holes (root mean square), with the largest misses on wide gaps. Their differences between two substrates under one metal beat predicting none, though for electrons only narrowly without the gaps of over 5 eV, but those between two metals on one substrate didn't: they were 0.44 eV off against 0.38, though 70% of those measured at 0.2 eV or more had the right sign. The works were compared with those of 62 pairs, mostly from liquid drops on ceramics or glass and then raised by 28% (the median by which the solid metals' calculated surface energies exceed their liquids' measured surface tensions), and were 0.76 J/m² too high on average, most of all on nitrides, SiC and diamond, and their differences were worse than predicting none (1.04 against 0.54 J/m²). The dipole is unchecked. Where two metals' barriers were calculated to differ by 0.65 eV or more, the measured difference was typically a third of that, so a ranking of metals is the calculation's, and may not hold in real contacts. The 25 electron barriers that were calculated at 0.6 eV or less, with 1.5 eV or more for holes, were 0.5 eV too low on average. About a fifth of the library was added after this comparison: most of its magnets, ordered alloys and semimetals, every crystal of over 24 atoms, and those with Pr, Nd or a noble gas. Eleven electron barriers with those metals, seven of them Cr's, were then 0.77 eV off, or 0.43 without Cr on BN, which was 2.2 eV too low. Three more were stopped unfinished.", "properties": {"electron barrier": {"bar": "missed, with an error in a change of substrate of 0.63 eV, against a bar of 0.40 and 1.31 for predicting no change", "least_change_taken_as_resolved": "0.65 eV"}, "hole barrier": {"bar": "missed, with an error in a change of substrate of 0.80 eV, against a bar of 0.40 and 1.71 for predicting no change", "least_change_taken_as_resolved": "0.8 eV"}}, "failed": {"a barrier's change between two metals on one substrate": "an error of 0.44 eV, against a bar of 0.40 and 0.38 for predicting no change", "work of separation": "an error in a change of 1.04 J/m², against a bar of 0.45 and 0.54 for predicting no change"}}, "known_limit": "Against measurements of liquid metals on crystals with a gap, this method's works of separation did worse than predicting no change. They are those of ideal, clean faces, and can be many times the measured ones, above all on diamond, SiC and nitrides.", "warnings": ["Nothing tests how far the two crystals would react in time, or whether this interface could be grown. Other faces, endings or oxygen contents can give very different values."], "caution": "Some of these results are doubtful; see the notes after them.", "substrate": {"formula": "Sr2Ge", "space_group": "Pnma", "lattice_lengths_A": [8.11, 5.14, 9.569], "face": "(010)", "cells_in_the_ending": 1, "outer_planes_before_relaxing": "Sr₄Ge₂, Sr₄Ge₂ at 2.6 Å", "on_the_relaxed_bare_face": "each element's outermost atom lies at a depth of 0.0 Å for Sr and 0.7 Å for Ge", "hse06_gap_eV": 0.78, "r2scan_rvv10_gap_without_spin_orbit_coupling_eV": 0.64, "spin_orbit_coupling_included": true, "bare_ionisation_energy_eV": 3.09, "bare_electron_affinity_eV": 2.31}, "film": {"formula": "Ir", "space_group": "Fm-3m", "lattice_lengths_A": [3.833, 3.833, 3.833], "face": "(111)", "cells_in_the_ending": 1, "outer_planes_before_relaxing": "Ir, Ir at 2.2 Å", "note": "The lattice lengths are the unstrained crystal's, and the bare levels the strained film's.", "bare_work_function_eV": 5.61}, "fit": "12 cells of Ir(111) on 1 of Sr₂Ge(010), with [01-1] along [100], in 77.6 Å² and 126 atoms; the film is strained by +1.9% and −0.2% in the plane and −0.3% along its normal", "values": {"electron_barrier_eV": -0.06, "hole_barrier_eV": 0.85, "work_of_separation_J_per_m2": 2.83, "shortest_distance_across_A": 2.52, "interface_dipole_eV": 3.37}, "standard_errors": {"electron_barrier_eV": 0.2, "hole_barrier_eV": 0.2, "interface_dipole_eV": 0.2}, "definitions": {"electron_barrier_eV": "The substrate's conduction edge less the Fermi level.", "hole_barrier_eV": "The Fermi level less the substrate's valence edge.", "work_of_separation_J_per_m2": "The energy to part the interface into two relaxed slabs, with the film still strained.", "shortest_distance_across_A": "The shortest distance between an atom of the substrate and one of the film.", "interface_dipole_eV": "How far joining raises the film's levels against the substrate's, from where a common vacuum level puts them.", "standard_errors": "Rough allowances for tied endings, a field in a slab, charge in r²SCAN's bands or a semimetal's gap on the k-mesh. They aren't statistical, and leave out the method's own error."}, "search": ["the learned potential PET-MAD, with D3's dispersion, relaxed 32 placings, and has a work of separation of 2.83 J/m² for this one", "Sr₂Ge ends, before relaxing and in one cell of its face, in Sr₄Ge₂, Sr₄Ge₂ at 2.6 Å"], "other_endings": [], "bonding": "shortest distance across 2.52 Å (Ir–Ge, the film's atom first); contacts within 1.17 times their covalent radii and 0.7 Å of both atoms' shortest: Ir–Ge 7.7 per nm² at 2.52–2.56 Å, Ir–Sr 10.3 per nm² at 2.79–3.20 Å", "structure": {"cell_A": [[8.11, 0.0, 0.0], [0.0, 9.569, 0.0], [0.0, 0.0, 48.0]], "symbols": "Sr Sr Sr Sr Ge Ge Sr Sr Sr Sr Ge Ge Sr Sr Sr Sr Ge Ge Sr Sr Sr Sr Ge Ge Sr Sr Sr Sr Ge Ge Sr Sr Sr Sr Ge Ge Sr Sr Sr Sr Ge Ge Sr Sr Sr Sr Ge Ge Sr Sr Sr Sr Ge Ge Ir Ir Ir Ir Ir Ir Ir Ir Ir Ir Ir Ir Ir Ir Ir Ir Ir Ir Ir Ir Ir Ir Ir Ir Ir Ir Ir Ir Ir Ir Ir Ir Ir Ir Ir Ir Ir Ir Ir Ir Ir Ir Ir Ir Ir Ir Ir Ir Ir Ir Ir Ir Ir Ir Ir Ir Ir Ir Ir Ir Ir Ir Ir Ir Ir Ir Ir Ir Ir Ir Ir Ir", "substrate_atoms": 54, "positions_from_the_learned_potential_A": [[3.8, 6.45, 7.45], [7.86, 7.89, 7.46], [3.07, 1.14, 6.74], [7.13, 3.64, 6.74], [2.04, 3.93, 7.37], [6.09, 0.85, 7.36], [4.26, 3.11, 9.69], [0.2, 1.67, 9.69], [5.21, 8.85, 9.81], [1.16, 5.5, 9.81], [6.12, 5.75, 9.61], [2.06, 8.6, 9.62], [3.9, 6.46, 12.32], [7.96, 7.89, 12.32], [2.82, 0.75, 12.32], [6.88, 4.03, 12.32], [2.0, 3.81, 12.32], [6.05, 0.97, 12.32], [4.21, 3.11, 14.89], [0.15, 1.68, 14.89], [5.29, 8.82, 14.89], [1.23, 5.54, 14.89], [6.11, 5.76, 14.89], [2.06, 8.6, 14.89], [3.9, 6.46, 17.46], [7.96, 7.89, 17.46], [2.82, 0.75, 17.46], [6.88, 4.03, 17.46], [2.0, 3.81, 17.46], [6.05, 0.97, 17.46], [4.21, 3.11, 20.03], [0.15, 1.68, 20.03], [5.29, 8.82, 20.03], [1.23, 5.54, 20.03], [6.11, 5.76, 20.03], [2.06, 8.6, 20.03], [3.9, 6.46, 22.6], [7.96, 7.89, 22.6], [2.82, 0.75, 22.6], [6.88, 4.03, 22.6], [2.0, 3.81, 22.6], [6.05, 0.97, 22.6], [4.22, 3.16, 24.85], [0.15, 1.62, 24.86], [5.25, 8.86, 25.22], [1.2, 5.49, 25.23], [6.09, 5.74, 25.18], [2.03, 8.62, 25.19], [3.89, 6.78, 27.71], [7.96, 7.64, 27.69], [2.59, 1.14, 27.76], [6.63, 3.72, 27.77], [1.74, 4.33, 28.29], [5.79, 0.43, 28.27], [0.39, 5.2, 41.26], [0.39, 6.78, 39.11], [1.75, 5.98, 36.92], [0.4, 5.17, 34.68], [0.4, 6.74, 32.5], [1.74, 6.01, 30.16], [0.39, 0.41, 41.26], [0.39, 2.0, 39.11], [1.75, 1.19, 36.92], [0.39, 0.38, 34.69], [0.38, 1.99, 32.52], [1.72, 1.12, 30.43], [7.15, 2.8, 41.26], [7.15, 4.39, 39.11], [0.39, 3.58, 36.92], [7.16, 2.78, 34.69], [7.17, 4.37, 32.52], [0.38, 3.54, 30.27], [5.8, 5.2, 41.26], [5.8, 6.78, 39.11], [7.15, 5.98, 36.92], [5.81, 5.17, 34.71], [5.82, 6.77, 32.5], [7.13, 5.95, 30.32], [7.15, 7.59, 41.26], [7.15, 9.18, 39.11], [0.39, 8.37, 36.92], [7.15, 7.57, 34.68], [7.14, 9.16, 32.49], [0.43, 8.36, 30.4], [5.8, 0.41, 41.26], [5.8, 2.0, 39.11], [7.15, 1.19, 36.92], [5.8, 0.38, 34.69], [5.81, 1.95, 32.52], [7.19, 1.18, 30.2], [4.45, 2.8, 41.26], [4.45, 4.39, 39.11], [5.8, 3.58, 36.92], [4.45, 2.77, 34.7], [4.43, 4.35, 32.56], [5.78, 3.57, 30.43], [3.1, 5.2, 41.26], [3.1, 6.78, 39.11], [4.45, 5.98, 36.92], [3.09, 5.18, 34.69], [3.09, 6.75, 32.49], [4.49, 5.92, 30.39], [4.45, 7.59, 41.26], [4.45, 9.18, 39.11], [5.8, 8.37, 36.92], [4.46, 7.57, 34.68], [4.46, 9.15, 32.47], [5.79, 8.3, 30.17], [3.1, 0.41, 41.26], [3.1, 2.0, 39.11], [4.45, 1.19, 36.92], [3.11, 0.39, 34.69], [3.1, 1.99, 32.5], [4.44, 1.18, 30.27], [1.75, 2.8, 41.26], [1.75, 4.39, 39.11], [3.1, 3.58, 36.92], [1.75, 2.79, 34.7], [1.76, 4.37, 32.48], [3.14, 3.56, 30.21], [1.75, 7.59, 41.26], [1.75, 9.18, 39.11], [3.1, 8.37, 36.92], [1.75, 7.55, 34.7], [1.76, 9.14, 32.57], [3.07, 8.36, 30.33]], "relaxed_positions_A": [[3.8, 6.45, 7.45], [7.86, 7.89, 7.46], [3.07, 1.14, 6.74], [7.13, 3.64, 6.74], [2.04, 3.93, 7.37], [6.09, 0.85, 7.36], [4.26, 3.11, 9.69], [0.2, 1.67, 9.69], [5.21, 8.85, 9.81], [1.16, 5.5, 9.81], [6.12, 5.75, 9.61], [2.06, 8.6, 9.62], [3.9, 6.46, 12.32], [7.96, 7.89, 12.32], [2.82, 0.75, 12.32], [6.88, 4.03, 12.32], [2.0, 3.81, 12.32], [6.05, 0.97, 12.32], [4.21, 3.11, 14.89], [0.15, 1.68, 14.89], [5.29, 8.82, 14.89], [1.23, 5.54, 14.89], [6.11, 5.76, 14.89], [2.06, 8.6, 14.89], [3.9, 6.46, 17.46], [7.96, 7.89, 17.46], [2.82, 0.75, 17.46], [6.88, 4.03, 17.46], [2.0, 3.81, 17.46], [6.05, 0.97, 17.46], [4.21, 3.11, 20.03], [0.15, 1.68, 20.03], [5.29, 8.82, 20.03], [1.23, 5.54, 20.03], [6.11, 5.76, 20.03], [2.06, 8.6, 20.03], [3.9, 6.46, 22.6], [7.96, 7.89, 22.6], [2.82, 0.75, 22.6], [6.88, 4.03, 22.6], [2.0, 3.81, 22.6], [6.05, 0.97, 22.6], [4.21, 3.2, 24.91], [0.15, 1.59, 24.91], [5.23, 8.89, 25.25], [1.18, 5.46, 25.25], [6.07, 5.77, 25.15], [2.01, 8.58, 25.15], [3.89, 6.77, 27.74], [7.95, 7.58, 27.72], [2.59, 1.18, 27.79], [6.63, 3.61, 27.79], [1.73, 4.36, 28.31], [5.78, 0.37, 28.31], [0.41, 5.2, 41.29], [0.41, 6.79, 39.14], [1.76, 5.99, 36.95], [0.41, 5.18, 34.73], [0.41, 6.74, 32.52], [1.75, 5.98, 30.26], [0.41, 0.42, 41.29], [0.41, 2.01, 39.14], [1.76, 1.2, 36.95], [0.4, 0.39, 34.74], [0.39, 1.99, 32.55], [1.72, 1.12, 30.46], [7.17, 2.81, 41.29], [7.17, 4.4, 39.14], [0.41, 3.59, 36.95], [7.17, 2.79, 34.73], [7.19, 4.36, 32.54], [0.41, 3.53, 30.29], [5.82, 5.2, 41.29], [5.82, 6.79, 39.14], [7.17, 5.99, 36.95], [5.82, 5.19, 34.74], [5.82, 6.77, 32.55], [7.13, 5.94, 30.35], [7.17, 7.6, 41.29], [7.17, 9.18, 39.14], [0.41, 8.38, 36.95], [7.17, 7.58, 34.73], [7.15, 9.16, 32.52], [0.45, 8.35, 30.42], [5.82, 0.42, 41.29], [5.82, 2.01, 39.14], [7.17, 1.2, 36.95], [5.81, 0.39, 34.74], [5.82, 1.96, 32.53], [7.2, 1.16, 30.26], [4.47, 2.81, 41.29], [4.47, 4.4, 39.14], [5.82, 3.59, 36.95], [4.47, 2.78, 34.74], [4.44, 4.36, 32.59], [5.78, 3.57, 30.44], [3.11, 5.2, 41.29], [3.11, 6.79, 39.14], [4.46, 5.99, 36.95], [3.11, 5.19, 34.73], [3.11, 6.76, 32.52], [4.51, 5.91, 30.42], [4.47, 7.6, 41.29], [4.47, 9.18, 39.14], [5.82, 8.38, 36.95], [4.47, 7.58, 34.72], [4.47, 9.15, 32.5], [5.8, 8.31, 30.28], [3.11, 0.42, 41.29], [3.11, 2.01, 39.14], [4.46, 1.2, 36.95], [3.12, 0.4, 34.73], [3.11, 2.0, 32.52], [4.47, 1.16, 30.3], [1.76, 2.81, 41.29], [1.76, 4.4, 39.14], [3.11, 3.59, 36.95], [1.76, 2.8, 34.74], [1.77, 4.37, 32.51], [3.15, 3.56, 30.24], [1.76, 7.6, 41.29], [1.76, 9.18, 39.14], [3.11, 8.38, 36.95], [1.76, 7.57, 34.74], [1.77, 9.15, 32.6], [3.08, 8.36, 30.35]], "largest_force_eV_per_A": 0.064}, "notes_on_the_results": {"warnings": ["The Fermi level has reached r²SCAN's own conduction band, whose carriers hold it back, so the barriers are less sure. The edges are read just behind the relaxed atoms.", "A negative barrier's size isn't reliable, since the edges were corrected after the charge had settled, and the k-mesh misses the band's extremum. It means that there is little or no barrier, and that the other is about the gap."]}, "run_times": ["structure search with the learned potential PET-MAD and D3 (126 atoms): 226 s on 16 vCPUs (AMD EPYC).", "r²SCAN+rVV10 potentials and edges of a bulk crystal in our DFT code (12 atoms): 7 s on 16 vCPUs (AMD EPYC).", "HSE06 band edges of a bulk crystal in our DFT code (12 atoms): 15 s on 16 vCPUs (Intel Xeon).", "r²SCAN+rVV10 relaxation of a slab in our DFT code, 2 runs (72 to 126 atoms): 43 to 689 s each on 16 vCPUs (AMD EPYC, Intel Xeon).", "r²SCAN+rVV10 single point of a slab in our DFT code (126 atoms): 178 s on 60 vCPUs (AMD EPYC).", "r²SCAN+rVV10 relaxation of a slab in our DFT code (54 atoms): 131 s on 16 vCPUs (AMD EPYC).", "r²SCAN+rVV10 single point of a slab in our DFT code (54 atoms): 305 s on 16 vCPUs (AMD EPYC).", "r²SCAN+rVV10 single point of a slab in our DFT code (72 atoms): 42 s on 16 vCPUs (AMD EPYC)."]}